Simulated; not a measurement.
{"material": "R-3m RbLaO₂(0001) on Fm-3m Cs₂TeBr₆(111)", "family": "junctions of semiconductors and insulators", "design": {"substrate": "Cs2TeBr6", "film": "RbLaO2", "fit": 1}, "method": "One abrupt interface between two stoichiometric slabs in vacuum, at 0 K, with the film strained to the substrate. Indices are on the axes of each space group's standard setting. Each crystal was relaxed beforehand in r²SCAN+rVV10 in VASP. The learned potential PET-MAD ranked its faces and endings, and with D3 chose the arrangement, and but for magnetic metals and some other magnets set the film's thinning and inner displacements and each slab's far face, which DFT holds as they are. r²SCAN+rVV10 in our DFT code (PAW, 480 eV, dipole correction) relaxed up to 6 Å on each side of the interface, and the same atoms of each slab alone, for up to three pairs of endings. The values are those of the pair with the highest work of separation less the cost of its two cuts, which is the potential's less what the bare slabs gain in DFT. Band edges are those of the unstrained bulk crystals in HSE06, plus any spin–orbit shift from r²SCAN in VASP, lined up by the atoms' potentials in each slab's middle, and followed to the interface along any field there.", "check_against_measurements": {"summary": "The valence offsets were compared with published measurements on 103 pairs, whatever face was measured, and the conduction offsets on 40, many of them derived from measured gaps. They were 0.91 and 0.93 eV off (root mean square). Half of the valence offsets were within 0.38 eV, but 19 missed by over 1 eV, and the worst by 3.9 eV. Sorted afterwards, those with a face that is said to be made neutral by a partly filled plane, or with a warning of a field, did no better than predicting no change, and those with a gap of over 6 eV were about 1.2 eV off. The work and the dipole are unchecked. About a fifth of the library was added after this comparison: most of its magnets, ordered alloys and semimetals, every crystal of over 24 atoms, and those with Pr, Nd or a noble gas.", "properties": {"valence offset": {"bar": "missed, with a mean error in a change of 0.92 eV, against a bar of 0.35 and 1.76 for predicting no change", "least_change_taken_as_resolved": "0.95 eV"}, "conduction offset": {"bar": "missed, with a mean error in a change of 0.70 eV, against a bar of 0.35 and 1.42 for predicting no change", "least_change_taken_as_resolved": "0.95 eV"}}}, "known_limit": "Our DFT code often warns that a k-mesh, which is shifted off Γ, lacks the crystal's symmetry. For 107 bulk crystals with that warning, the HSE06 gaps were within 0.1 eV of VASP's. Its effect on the slabs is untested.", "warnings": ["Nothing tests how far the two crystals would react in time, or whether this interface could be grown. Other faces, endings or oxygen contents can give very different values."], "caution": "Some of these results are doubtful; see the notes after them.", "substrate": {"formula": "Cs2TeBr6", "space_group": "Fm-3m", "lattice_lengths_A": [10.878, 10.878, 10.878], "face": "(111)", "cells_in_the_ending": 1, "outer_planes_before_relaxing": "CsBr₃, Te at 1.6 Å", "on_the_relaxed_bare_face": "each element's outermost atom lies at a depth of 0.0 Å for Br, 0.2 Å for Cs and 1.5 Å for Te", "hse06_gap_eV": 2.44, "r2scan_rvv10_gap_without_spin_orbit_coupling_eV": 2.11, "spin_orbit_coupling_included": true, "bare_ionisation_energy_eV": 6.21, "bare_electron_affinity_eV": 3.77}, "film": {"formula": "RbLaO2", "space_group": "R-3m", "lattice_lengths_A": [3.722, 3.722, 19.47], "face": "(0001)", "cells_in_the_ending": 2, "outer_planes_before_relaxing": "Rb, O₂ at 2.1 Å", "on_the_relaxed_bare_face": "each element's outermost atom lies at a depth of 0.0 Å for Rb, 1.6 Å for O and 2.8 Å for La", "note": "The lattice lengths are the unstrained crystal's, and the bare levels the strained film's.", "hse06_gap_eV": 4.75, "r2scan_rvv10_gap_without_spin_orbit_coupling_eV": 3.78, "spin_orbit_coupling_included": true, "bare_ionisation_energy_eV": 2.56, "bare_electron_affinity_eV": -2.18}, "fit": "4 cells of RbLaO₂(0001) on 1 of Cs₂TeBr₆(111), with [11-20] along [10-1], in 51.2 Å² and 75 atoms; the film is strained by +3.3% and +3.3% in the plane and −2.4% along its normal", "values": {"valence_offset_eV": 1.65, "conduction_offset_eV": 3.96, "work_of_separation_J_per_m2": 0.29, "shortest_distance_across_A": 3.5, "interface_dipole_eV": -2.0, "alignment": "staggered (type II), with the lower conduction edge in Cs₂TeBr₆ and the higher valence edge in RbLaO₂"}, "standard_errors": {}, "definitions": {"valence_offset_eV": "The film's valence edge less the substrate's.", "conduction_offset_eV": "The film's conduction edge less the substrate's.", "work_of_separation_J_per_m2": "The energy to part the interface into two relaxed slabs, with the film still strained.", "shortest_distance_across_A": "The shortest distance between an atom of the substrate and one of the film.", "interface_dipole_eV": "How far joining raises the film's levels against the substrate's, from where a common vacuum level puts them."}, "search": ["the learned potential PET-MAD, with D3's dispersion, relaxed 32 placings, and has a work of separation of 0.55 J/m² for this one", "Cs₂TeBr₆ ends, before relaxing and in one cell of its face, in CsBr₃, Te at 1.6 Å", "RbLaO₂(0001) is made neutral by a partly filled outer plane, and ends, before relaxing and in 2 cells of its face, in Rb, O₂ at 2.1 Å"], "other_endings": [], "bonding": "shortest distance across 3.50 Å (Rb–Br, the film's atom first); contacts within 1.17 times their covalent radii and 0.7 Å of both atoms' shortest: Rb–Br 9.8 per nm² at 3.50–3.82 Å", "structure": {"cell_A": [[7.692, 0.0, 0.0], [-3.846, 6.661, 0.0], [0.0, 0.0, 50.4]], "symbols": "Cs Br Br Br Te Br Br Br Cs Cs Br Br Br Te Br Br Br Cs Cs Br Br Br Te Br Br Br Cs Rb O O La La O O Rb Rb O O La La O O Rb Rb O O La La O O Rb Rb O O La La O O Rb Rb O O La La O O Rb Rb O O La La O O Rb", "substrate_atoms": 27, "positions_from_the_learned_potential_A": [[0.01, 0.0, 6.76], [1.91, 3.34, 6.61], [-0.0, 6.65, 6.6], [-1.91, 3.34, 6.61], [3.85, 2.22, 8.14], [5.75, 1.12, 9.74], [3.85, 4.42, 9.75], [1.94, 1.12, 9.75], [0.0, 4.44, 9.79], [3.85, 2.22, 12.92], [-1.92, 5.55, 12.93], [0.0, 2.22, 12.93], [1.92, 5.55, 12.93], [-0.0, 4.44, 14.49], [1.92, 3.33, 16.06], [0.0, 6.66, 16.06], [-1.92, 3.33, 16.06], [0.0, 0.0, 16.06], [0.01, 4.46, 19.03], [5.81, 1.14, 19.32], [3.86, 4.5, 19.22], [1.9, 1.15, 19.33], [3.85, 6.64, 20.84], [-1.87, 5.38, 22.35], [0.01, 2.09, 22.64], [1.88, 5.38, 22.35], [3.86, 2.18, 22.26], [3.89, 5.52, 43.8], [3.88, 3.58, 41.88], [5.8, 0.04, 42.08], [0.03, 1.3, 40.98], [1.95, 4.6, 40.77], [3.88, 5.78, 39.68], [5.8, 2.32, 39.75], [5.8, 0.18, 37.72], [3.87, 3.51, 37.72], [1.95, 4.62, 35.69], [0.03, 1.29, 35.69], [1.95, 2.4, 34.55], [3.87, 5.73, 34.55], [5.8, 0.18, 33.41], [3.87, 3.51, 33.41], [0.03, 1.29, 31.39], [1.95, 4.62, 31.39], [3.87, 5.68, 29.48], [1.95, 2.45, 29.43], [3.87, 3.5, 28.13], [5.78, 0.18, 28.33], [0.02, 1.24, 27.32], [1.95, 4.71, 27.14], [3.85, 6.16, 25.21], [0.04, 5.52, 43.8], [0.04, 3.58, 41.88], [1.96, 0.04, 42.08], [3.87, 1.3, 40.98], [-1.89, 4.6, 40.77], [0.03, 5.78, 39.68], [1.96, 2.32, 39.75], [1.95, 0.18, 37.72], [0.03, 3.51, 37.72], [-1.89, 4.62, 35.69], [3.88, 1.29, 35.69], [5.8, 2.4, 34.55], [0.03, 5.73, 34.55], [1.95, 0.18, 33.41], [0.03, 3.51, 33.41], [3.87, 1.29, 31.39], [-1.9, 4.62, 31.39], [0.03, 5.7, 29.51], [5.79, 2.45, 29.43], [0.02, 3.47, 28.21], [1.95, 0.18, 28.34], [3.87, 1.19, 27.24], [-1.9, 4.71, 27.15], [0.01, 5.64, 25.28]], "relaxed_positions_A": [[0.01, 0.0, 6.76], [1.91, 3.34, 6.61], [-0.0, 6.65, 6.6], [-1.91, 3.34, 6.61], [3.85, 2.22, 8.14], [5.75, 1.12, 9.74], [3.85, 4.42, 9.75], [1.94, 1.12, 9.75], [0.0, 4.44, 9.79], [3.85, 2.22, 12.92], [-1.92, 5.55, 12.93], [0.0, 2.22, 12.93], [1.92, 5.55, 12.93], [0.0, 4.44, 14.49], [1.92, 3.33, 16.06], [0.0, 6.66, 16.06], [-1.92, 3.33, 16.06], [0.0, 0.0, 16.06], [0.0, 4.44, 19.17], [5.78, 1.14, 19.29], [3.84, 4.46, 19.2], [1.94, 1.17, 19.28], [3.85, 6.65, 20.82], [-1.85, 5.42, 22.34], [0.02, 2.12, 22.56], [1.86, 5.39, 22.34], [3.86, 2.21, 22.27], [3.88, 5.51, 43.81], [3.87, 3.57, 41.89], [5.8, 0.03, 42.09], [0.02, 1.29, 40.99], [1.95, 4.59, 40.78], [3.87, 5.77, 39.69], [5.8, 2.31, 39.77], [5.79, 0.17, 37.73], [3.87, 3.5, 37.73], [1.94, 4.61, 35.7], [0.02, 1.28, 35.7], [1.94, 2.39, 34.56], [3.87, 5.72, 34.56], [5.79, 0.17, 33.43], [3.87, 3.5, 33.43], [0.02, 1.28, 31.4], [1.94, 4.61, 31.4], [3.87, 5.66, 29.43], [1.95, 2.46, 29.35], [3.87, 3.49, 28.1], [5.78, 0.18, 28.32], [0.02, 1.22, 27.27], [1.96, 4.73, 27.07], [3.86, 6.06, 25.24], [0.03, 5.51, 43.81], [0.03, 3.57, 41.89], [1.95, 0.03, 42.09], [3.86, 1.29, 40.99], [-1.9, 4.59, 40.78], [0.02, 5.77, 39.69], [1.95, 2.31, 39.77], [1.94, 0.17, 37.73], [0.02, 3.5, 37.73], [-1.9, 4.61, 35.7], [3.87, 1.28, 35.7], [5.79, 2.39, 34.56], [0.02, 5.72, 34.56], [1.94, 0.17, 33.43], [0.02, 3.5, 33.43], [3.87, 1.28, 31.4], [-1.9, 4.61, 31.4], [0.02, 5.67, 29.44], [5.78, 2.46, 29.35], [0.02, 3.46, 28.17], [1.95, 0.18, 28.32], [3.87, 1.17, 27.2], [-1.92, 4.73, 27.07], [0.02, 5.68, 25.3]], "largest_force_eV_per_A": 0.024}, "notes_on_the_results": {"warnings": ["In the slab of RbLaO₂, the elements' potentials have shifted from the bulk's by amounts that differ by 0.32 eV, and their mean places its edges.", "Alone, the slab of RbLaO₂ has states deep in its gap, as a face that isn't fully reconstructed does. Its bare levels, the dipole and the work may therefore be far from a real surface's, and so may the line-up where the crystals hardly bond."]}, "run_times": ["structure search with the learned potential PET-MAD and D3 (75 atoms): 143 s on 16 vCPUs (AMD EPYC).", "r²SCAN+rVV10 potentials and edges of a bulk crystal in our DFT code, 2 runs (4 to 9 atoms): 5 to 8 s each on 16 vCPUs (AMD EPYC).", "HSE06 band edges of a bulk crystal in our DFT code, 2 runs (4 to 9 atoms): 8 to 14 s each on 16 vCPUs (AMD EPYC).", "r²SCAN+rVV10 relaxation of a slab in our DFT code, 3 runs (27 to 75 atoms): 58 to 313 s each on 16 vCPUs (AMD EPYC).", "r²SCAN+rVV10 single point of a slab in our DFT code, 3 runs (27 to 75 atoms): 15 to 139 s each on 16 vCPUs (AMD EPYC)."]}